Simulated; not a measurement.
{"formula": "Rh2Ta9S6", "space_group": "P-62m", "property": "plasma frequency and Fermi velocity", "method": {"name": "r²SCAN", "program": "The DFT code and BoltzTraP2 26.3.1", "known_error": "In our tests on 28 metals, its plasma frequencies missed the measured ones by 13% in the median and were mostly too high, most of all in the magnets Fe and FeSn, at 1.7 and 2.6 times the measured."}, "notes": ["BoltzTraP2 interpolated the bands from 88 irreducible k-points. The sums over the Fermi surface are at 300 K, without spin–orbit coupling. The plasma frequency is Drude's, unscreened. All electrons are taken to have one mean free path λ, which isn't calculated. Correlations that make electrons heavier are left out."], "values": {"plasma_frequency_eV": 1.94, "rms_fermi_velocity_1e5_m_per_s": 2.61, "resistivity_times_mean_free_path_1e-16_ohm_m2": 39.1, "lowest_plasma_frequency_eV": 1.09, "highest_plasma_frequency_eV": 2.98, "resistivity_times_mean_free_path_along_best_axis_1e-16_ohm_m2": 18.6, "resistivity_times_mean_free_path_along_worst_axis_1e-16_ohm_m2": 86.7}, "structure": {"cell": {"a": 10.438, "c": 3.344}, "sites": [["Rh", "2c", "1/3", "2/3", 0], ["Ta", "3f", 0.4597, 0, 0], ["Ta", "6k", 0.1958, 0.7428, 0.5], ["S", "3f", 0.7069, 0, 0], ["S", "3g", 0.2797, 0, 0.5]], "relaxed_in": "r²SCAN", "starting_structure": "a guess, made by putting other elements into another crystal's structure, and relaxing or resizing it with learned potentials"}, "ground_state": {"method": "r²SCAN", "program": "dft", "energy_above_hull_meV_per_atom": 42, "magnetic_order": "none"}, "notes_on_the_results": {"notes": ["The plasma frequency is 1.09 eV in the ab plane and 2.98 along c, with a root mean square of 1.94. On their own k-mesh, these sums have 0.39 states per eV and atom at the Fermi level.", "The resistivity times λ is 86.7 × 10⁻¹⁶ Ω m² in the ab plane and 18.6 along c, with a harmonic mean of 39.1."]}, "run_times": {"this_property": ["r²SCAN single point with band energies, 3 runs (17 atoms, 192 k-points): from 15 s (bands at 88 k-points) to 3.4 min (bands at 320 k-points) on 16 vCPUs, summing to 3.9 min.", "BoltzTraP2, band interpolation and Boltzmann transport, 2 runs (17 atoms, 10 bands): 5 s (40 irreducible k-points) and 5 s (88 irreducible k-points) on 4 vCPUs (AMD EPYC).", "Together these used 64 vCPU-minutes."]}}